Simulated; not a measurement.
{"title": "Ordered monolayers of R–OH (R = butyl) on bare Rh(111)", "method": "Plane-wave PAW DFT in VASP 6.6.1, at 0 K with no vibrations. rev-vdW-DF2 relaxed the structures, and r²SCAN+rVV10, optB88-vdW and BEEF-vdW are single points on those. The three vdW-DFs use VASP's recommended PAW datasets at 500 eV, and r²SCAN+rVV10 harder ones at 600 eV. The single points have real-space projectors, a dipole correction and on a metal a finer mesh of k-points than the relaxations. Smearing is Gaussian, of 0.15 eV on a metal and otherwise 0.03, and energies are extrapolated to none. At each density, rigid molecules with extended chains were packed from random starts, the learned potential PET-MAD-S with D3 relaxed and varied the best of those, and DFT relaxed the lowest few. The free molecule is the lowest of up to four conformers, with its chain extended. Where a layer seemed to lie too high it had a further start, which was built from a like layer with another tail or on a like face, or came from a longer search on the potential.", "known_errors": "This kind of calculation missed our marks against measured monolayers, each of which was compared at its measured density, or else at the one with the lowest energy per molecule. For 33 layers the change of work function was off by 0.5 to 0.6 eV (69 to 87%, by the functional), mostly too negative, which is about as poor as guessing one value. Only 8 of those were measured from a clean face, and there rev-vdW-DF2 was off by 0.4 eV (56%). The tilts of 22 were off by 23° (109%), mostly too large. The thicknesses of 13 were off by 18%, and the densities of 18 by 19%, both mostly too small. The energies are unchecked. A second, harder search of 55 random layers found a packing over 0.1 eV lower for 3 of them, by up to 0.3 eV (16%). It moved their changes of work function, which depend strongly on the packing, by about 0.14 eV (12%) on average, and by up to 1.6 eV. Finer k-points moved 16 layers' energies by at most 0.02 eV (0.3% on average). The layer is a perfect crystal with at most three molecules in its cell, on a flat face. So small a cell can space the heads unevenly, which overstates a layer's crowding. A real layer has disordered chains, domains and pinholes, and may rebuild the face, as thiolates do on Cu, Ag and Au by binding adatoms. The search started from the stated form of the head, with acidic protons free to move, so another form may be lower. No barrier to forming the layer, or to its falling apart, was calculated. The energies leave out the entropy that a gas loses on binding, and any solvent, so they don't by themselves say which density forms. ", "face": {"name": "bare Rh(111)", "made": "The slab was cut from the bulk crystal, with 4 atomic layers. The lowest 2 are held at the bulk's places. It keeps the lattice constants of r²SCAN+rVV10, and was relaxed again in each layer's own cell.", "caveat": "In r²SCAN+rVV10 this slab is slightly lower with weak magnetic moments, which are probably an artefact of the functional."}, "molecule": {"formula": "C₄H₁₀O", "smiles": "OCCCC", "R": "butyl"}, "equation": "R–OH → RO* + ½ H₂", "notation": "* marks what is on the face, and a negative energy is downhill from the clean face and the gas. A tilt is from the face's normal, and the thickness runs from the clean face's highest atom to each molecule's highest, both other than H, and is averaged over the cell's molecules. The change of work function is that of the vacuum level over the face, against that under the slab.", "layers": [{"molecules_per_nm²": 5.36, "area_per_molecule_Å²": 18.6, "molecules_in_the_cell": 1, "k_points": "10×10", "energy_of_the_equation_per_molecule_eV": {"rev-vdW-DF2": -0.48, "r²SCAN+rVV10": -0.61, "optB88-vdW": -0.66, "BEEF-vdW": -0.07}, "energy_per_area_in_rev-vdW-DF2_eV_per_nm²": -2.6, "change_of_work_function_eV": {"rev-vdW-DF2": -1.64, "r²SCAN+rVV10": -1.55, "optB88-vdW": -1.6, "BEEF-vdW": -1.44}, "work_function_of_the_clean_slab_eV": {"rev-vdW-DF2": 5.46, "r²SCAN+rVV10": 5.25, "optB88-vdW": 5.46, "BEEF-vdW": 5.36}, "tilt_of_each_tail_degrees": [30], "thickness_Å": 6.0, "gauche_bonds_within_the_cell's_tails": 0, "each_molecule's_bonds_to_the_face_Å": ["O–Rh 2.11, O–Rh 2.12"], "packings_relaxed_with_the_potential": 49, "DFT's_other_packings_above_it_eV_per_molecule": [0.07, 0.16]}, {"molecules_per_nm²": 4.6, "area_per_molecule_Å²": 21.7, "molecules_in_the_cell": 2, "k_points": "5×9", "energy_of_the_equation_per_molecule_eV": {"rev-vdW-DF2": -0.53, "r²SCAN+rVV10": -0.67, "optB88-vdW": -0.7, "BEEF-vdW": -0.18}, "energy_per_area_in_rev-vdW-DF2_eV_per_nm²": -2.5, "change_of_work_function_eV": {"rev-vdW-DF2": -1.83, "r²SCAN+rVV10": -1.74, "optB88-vdW": -1.79, "BEEF-vdW": -1.64}, "work_function_of_the_clean_slab_eV": {"rev-vdW-DF2": 5.46, "r²SCAN+rVV10": 5.25, "optB88-vdW": 5.47, "BEEF-vdW": 5.36}, "tilt_of_each_tail_degrees": [41, 34], "thickness_Å": 5.8, "gauche_bonds_within_the_cell's_tails": 0, "each_molecule's_bonds_to_the_face_Å": ["O–Rh 2.13, O–Rh 2.14, O–Rh 2.19", "O–Rh 2.11, O–Rh 2.12"], "packings_relaxed_with_the_potential": 76, "DFT's_other_packings_above_it_eV_per_molecule": [0.01, 0.03, 0.09]}, {"molecules_per_nm²": 4.02, "area_per_molecule_Å²": 24.9, "molecules_in_the_cell": 1, "k_points": "9×9", "energy_of_the_equation_per_molecule_eV": {"rev-vdW-DF2": -0.62, "r²SCAN+rVV10": -0.77, "optB88-vdW": -0.78, "BEEF-vdW": -0.26}, "energy_per_area_in_rev-vdW-DF2_eV_per_nm²": -2.5, "change_of_work_function_eV": {"rev-vdW-DF2": -2.04, "r²SCAN+rVV10": -1.97, "optB88-vdW": -2.01, "BEEF-vdW": -1.86}, "work_function_of_the_clean_slab_eV": {"rev-vdW-DF2": 5.46, "r²SCAN+rVV10": 5.24, "optB88-vdW": 5.46, "BEEF-vdW": 5.35}, "tilt_of_each_tail_degrees": [45], "thickness_Å": 5.5, "gauche_bonds_within_the_cell's_tails": 0, "each_molecule's_bonds_to_the_face_Å": ["O–Rh 2.13, O–Rh 2.13, O–Rh 2.14"], "packings_relaxed_with_the_potential": 55, "DFT's_other_packings_above_it_eV_per_molecule": [0.08, 0.1]}], "between_the_densities": {"molecules_per_nm²_with_the_lowest_energy_per_molecule": {"rev-vdW-DF2": 4.02, "r²SCAN+rVV10": 4.02, "optB88-vdW": 4.02, "BEEF-vdW": 4.02}, "one_density_is_within_0.05_eV_of_the_lowest_in_every_method": true, "energy_of_each_added_molecule_eV": {"from 4.02 to 4.60 per nm²": {"rev-vdW-DF2": 0.1, "r²SCAN+rVV10": 0.0, "optB88-vdW": -0.2, "BEEF-vdW": 0.4}, "from 4.60 to 5.36 per nm²": {"rev-vdW-DF2": -0.2, "r²SCAN+rVV10": -0.3, "optB88-vdW": -0.4, "BEEF-vdW": 0.6}}, "note": "An added molecule's energy is a small difference between two layers, which magnifies their errors several times."}, "structure_of_one_layer": {"molecules_per_nm²": 4.6, "cell_Å": [[-6.696, -6.959, 0.0], [4.018, -2.32, 0.0], [0.0, 0.0, 30.0]], "atoms_Å": ["Rh 2.68 -3.09 1.00 held", "Rh 0.00 -1.55 3.19 held", "Rh 1.34 -2.31 5.34", "Rh 2.66 -3.13 7.57", "Rh 0.00 -3.09 1.00 held", "Rh 1.34 -3.87 3.19 held", "Rh -1.36 -2.30 5.42", "Rh -0.01 -3.09 7.52", "Rh -2.68 -7.73 1.00 held", "Rh -5.36 -6.19 3.19 held", "Rh -4.02 -6.94 5.38", "Rh -2.66 -7.72 7.56", "Rh 1.34 -0.77 1.00 held", "Rh 2.68 -1.55 3.19 held", "Rh 0.01 -0.01 5.38", "Rh 1.34 -0.77 7.54", "Rh -1.34 -5.41 1.00 held", "Rh 0.00 -6.19 3.19 held", "Rh -2.68 -4.63 5.32", "Rh -1.35 -5.40 7.47", "Rh -4.02 -5.41 1.00 held", "Rh -2.68 -6.19 3.19 held", "Rh -1.36 -6.97 5.38", "Rh -4.01 -5.36 7.59", "Rh -2.68 -3.09 1.00 held", "Rh -1.34 -3.87 3.19 held", "Rh -0.00 -4.63 5.35", "Rh -2.66 -3.10 7.60", "O 2.64 -1.58 9.03", "C 2.41 -1.68 10.45", "C 2.30 -0.30 11.08", "C 1.89 -0.39 12.55", "C 1.78 0.98 13.22", "H 3.25 -2.25 10.88", "H 1.48 -2.26 10.59", "H 3.26 0.24 10.97", "H 1.55 0.28 10.50", "H 0.92 -0.92 12.62", "H 2.61 -1.01 13.11", "H 2.74 1.51 13.20", "H 1.47 0.89 14.28", "H 1.03 1.62 12.71", "O 0.73 -6.60 9.24", "C -0.04 -5.97 10.28", "C 0.94 -5.40 11.30", "C 0.27 -4.54 12.38", "C 1.25 -4.13 13.47", "H -0.70 -6.73 10.73", "H -0.69 -5.17 9.86", "H 1.48 -6.24 11.77", "H 1.69 -4.80 10.76", "H -0.17 -3.65 11.91", "H -0.57 -5.10 12.83", "H 1.65 -5.01 14.00", "H 0.78 -3.47 14.22", "H 2.11 -3.58 13.05"]}, "run_times": ["rev-vdW-DF2 relaxation of a molecule in VASP, with the learned potential PET-MAD-S choosing the steps, 2 runs (15 atoms): 256 to 331 s each on 32 vCPUs (AMD EPYC).", "single points of a molecule in VASP, in rev-vdW-DF2, optB88-vdW, BEEF-vdW (15 atoms): 272 s on 32 vCPUs (AMD EPYC).", "single points of a molecule in VASP, in r²SCAN+rVV10 (15 atoms): 201 s on 32 vCPUs (AMD EPYC).", "rev-vdW-DF2 relaxation of a molecule in VASP, with the learned potential PET-MAD-S choosing the steps (2 atoms): 160 s on 8 vCPUs (AMD EPYC).", "single points of a molecule in VASP, in rev-vdW-DF2, optB88-vdW, BEEF-vdW (2 atoms): 206 s on 8 vCPUs (AMD EPYC).", "single points of a molecule in VASP, in r²SCAN+rVV10 (2 atoms): 183 s on 8 vCPUs (AMD EPYC).", "search over packings with the learned potential PET-MAD-S and D3, 2 runs (26 to 30 atoms): 77 to 92 s each on 16 vCPUs (Intel Xeon).", "rev-vdW-DF2 relaxation in VASP, with the learned potential PET-MAD-S choosing the steps, 13 runs (12 to 30 atoms): 646 to 2,046 s each on 16 vCPUs (AMD EPYC, Intel Xeon).", "single points in VASP, in rev-vdW-DF2, optB88-vdW, BEEF-vdW, 7 runs (12 to 30 atoms): 1,774 to 3,956 s each on 16 vCPUs (AMD EPYC).", "single points in VASP, in r²SCAN+rVV10, 6 runs (12 to 56 atoms): 1,909 to 5,424 s each on 32 vCPUs (AMD EPYC).", "single points in VASP, in rev-vdW-DF2, with spin, 2 runs (26 to 30 atoms): 654 to 1,312 s each on 16 vCPUs (AMD EPYC).", "search over packings with the learned potential PET-MAD-S and D3 (56 atoms): 285 s on 32 vCPUs (AMD EPYC).", "rev-vdW-DF2 relaxation in VASP, with the learned potential PET-MAD-S choosing the steps, 4 runs (56 atoms): 1,455 to 2,800 s each on 32 vCPUs (AMD EPYC, Intel Xeon).", "single points in VASP, in rev-vdW-DF2, optB88-vdW, BEEF-vdW (56 atoms): 3,568 s on 32 vCPUs (Intel Xeon).", "single points in VASP, in rev-vdW-DF2, with spin (56 atoms): 1,446 s on 32 vCPUs (AMD EPYC)."]}